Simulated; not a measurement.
{"material": "Fm-3m ThSe(100) on Pnma NdScO₃(101)", "family": "metals on semiconductors and insulators", "design": {"substrate": "NdScO3", "film": "ThSe", "fit": 1}, "method": "One abrupt interface between two stoichiometric slabs in vacuum, at 0 K, with the film strained to the substrate. Indices are on the axes of each space group's standard setting. Each crystal was relaxed beforehand in r²SCAN+rVV10 in VASP. The learned potential PET-MAD ranked its faces and endings, and with D3 chose the arrangement, and but for magnetic metals and some other magnets set the film's thinning and inner displacements and each slab's far face, which DFT holds as they are. r²SCAN+rVV10 in our DFT code (PAW, 480 eV, dipole correction) relaxed up to 6 Å on each side of the interface, and the same atoms of each slab alone, for up to three pairs of endings. The values are those of the pair with the highest work of separation less the cost of its two cuts, which is the potential's less what the bare slabs gain in DFT. Band edges are those of the unstrained bulk crystals in HSE06, plus any spin–orbit shift from r²SCAN in VASP, lined up by the atoms' potentials in each slab's middle, and followed to the interface along any field there.", "check_against_measurements": {"summary": "The barriers were compared with published measurements on 249 pairs, whatever face was measured and with a pair's two barriers related by its measured gap, and were 0.45 eV off for electrons and 0.53 for holes (root mean square), with the largest misses on wide gaps. Their differences between two substrates under one metal beat predicting none, though for electrons only narrowly without the gaps of over 5 eV, but those between two metals on one substrate didn't: they were 0.44 eV off against 0.38, though 70% of those measured at 0.2 eV or more had the right sign. The works were compared with those of 62 pairs, mostly from liquid drops on ceramics or glass and then raised by 28% (the median by which the solid metals' calculated surface energies exceed their liquids' measured surface tensions), and were 0.76 J/m² too high on average, most of all on nitrides, SiC and diamond, and their differences were worse than predicting none (1.04 against 0.54 J/m²). The dipole is unchecked. Where two metals' barriers were calculated to differ by 0.65 eV or more, the measured difference was typically a third of that, so a ranking of metals is the calculation's, and may not hold in real contacts. The 25 electron barriers that were calculated at 0.6 eV or less, with 1.5 eV or more for holes, were 0.5 eV too low on average. About a fifth of the library was added after this comparison: most of its magnets, ordered alloys and semimetals, every crystal of over 24 atoms, and those with Pr, Nd or a noble gas. Eleven electron barriers with those metals, seven of them Cr's, were then 0.77 eV off, or 0.43 without Cr on BN, which was 2.2 eV too low. Three more were stopped unfinished.", "properties": {"electron barrier": {"bar": "missed, with an error in a change of substrate of 0.63 eV, against a bar of 0.40 and 1.31 for predicting no change", "least_change_taken_as_resolved": "0.65 eV"}, "hole barrier": {"bar": "missed, with an error in a change of substrate of 0.80 eV, against a bar of 0.40 and 1.71 for predicting no change", "least_change_taken_as_resolved": "0.8 eV"}}, "failed": {"a barrier's change between two metals on one substrate": "an error of 0.44 eV, against a bar of 0.40 and 0.38 for predicting no change", "work of separation": "an error in a change of 1.04 J/m², against a bar of 0.45 and 0.54 for predicting no change"}}, "known_limit": "Against measurements of liquid metals on crystals with a gap, this method's works of separation did worse than predicting no change. They are those of ideal, clean faces, and can be many times the measured ones, above all on diamond, SiC and nitrides.", "warnings": ["The 4f electrons of Nd are held in the core, as for a trivalent atom, by pslibrary's PAW files with an added f projector that was set by agreement with VASP.", "In real NdScO₃, 4f levels can lie inside this gap, which may then be narrower by half an eV or more, and neither code has them.", "Nothing tests how far the two crystals would react in time, or whether this interface could be grown. Other faces, endings or oxygen contents can give very different values."], "caution": "Some of these results are doubtful; see the notes after them.", "substrate": {"formula": "NdScO3", "space_group": "Pnma", "lattice_lengths_A": [5.796, 8.004, 5.571], "face": "(101)", "cells_in_the_ending": 1, "outer_planes_before_relaxing": "O, Nd₂O₄ at 1.3 Å, Nd₂ at 1.6 Å, O₃ at 2.9 Å (the cut goes through a plane of O₃, and leaves it partly filled, with O)", "on_the_relaxed_bare_face": "each element's outermost atom lies at a depth of 0.0 Å for O, 0.9 Å for Nd and 3.1 Å for Sc", "hse06_gap_eV": 6.12, "r2scan_rvv10_gap_without_spin_orbit_coupling_eV": 4.91, "spin_orbit_coupling_included": true, "bare_ionisation_energy_eV": 6.32, "bare_electron_affinity_eV": 0.2}, "film": {"formula": "ThSe", "space_group": "Fm-3m", "lattice_lengths_A": [5.926, 5.926, 5.926], "face": "(100)", "cells_in_the_ending": 1, "outer_planes_before_relaxing": "ThSe, ThSe at 3.0 Å", "on_the_relaxed_bare_face": "each element's outermost atom lies at a depth of 0.0 Å for Se and 0.8 Å for Th", "note": "The lattice lengths are the unstrained crystal's, and the bare levels the strained film's.", "bare_work_function_eV": 3.02}, "fit": "4 cells of ThSe(100) on 1 of NdScO₃(101), with [01-1] along [010], in 64.3 Å² and 132 atoms; the film is strained by −4.1% and −4.5% in the plane and +1.9% along its normal", "values": {"electron_barrier_eV": 1.26, "hole_barrier_eV": 4.86, "work_of_separation_J_per_m2": 1.46, "shortest_distance_across_A": 2.33, "interface_dipole_eV": 1.56}, "standard_errors": {}, "definitions": {"electron_barrier_eV": "The substrate's conduction edge less the Fermi level.", "hole_barrier_eV": "The Fermi level less the substrate's valence edge.", "work_of_separation_J_per_m2": "The energy to part the interface into two relaxed slabs, with the film still strained.", "shortest_distance_across_A": "The shortest distance between an atom of the substrate and one of the film.", "interface_dipole_eV": "How far joining raises the film's levels against the substrate's, from where a common vacuum level puts them."}, "search": ["the learned potential PET-MAD, with D3's dispersion, relaxed 30 placings of 3 pairs of endings, and has a work of separation of 1.20 J/m² for this one", "NdScO₃ ends, before relaxing and in one cell of its face, in O, Nd₂O₄ at 1.3 Å, Nd₂ at 1.6 Å, O₃ at 2.9 Å (the cut goes through a plane of O₃, and leaves it partly filled, with O)", "ThSe ends, before relaxing and in one cell of its face, in ThSe, ThSe at 3.0 Å", "the potential has no spin, and was given La in place of Nd"], "other_endings": ["in the same DFT with NdScO₃ ending in O₃, Sc₄O at 0.5 Å, O₃ at 0.9 Å, Nd₂O₄ at 2.3 Å (the cut goes through a plane of O₄, and leaves it partly filled, with O₃), which ranks 0.21 J/m² behind: electron barrier 1.38 eV, hole barrier 4.74 eV, dipole +1.85 eV and work of separation 1.27 J/m², with a bare ionisation energy of 5.91 eV for NdScO₃ and Th–O nearest across (its joined cell's furthest atom, of Th, moved 0.95 Å; less sure, for a field in a slab)", "in the same DFT with NdScO₃ ending in Nd₂O₂, O₃ at 1.5 Å, Sc₄O at 2.0 Å, O₃ at 2.4 Å (the cut goes through a plane of Nd₄O₄, and leaves it partly filled, with Nd₂O₂), which ranks 0.29 J/m² behind: electron barrier 2.04 eV, hole barrier 4.08 eV, dipole +1.23 eV and work of separation 1.21 J/m², with a bare ionisation energy of 5.88 eV for NdScO₃ and Th–O nearest across (its joined cell's furthest atom, of Se, moved 0.74 Å; less sure, for a field in a slab)"], "bonding": "shortest distance across 2.33 Å (Th–O, the film's atom first); contacts within 1.17 times their covalent radii and 0.7 Å of both atoms' shortest: Th–O 9.3 per nm² at 2.33–2.59 Å, Se–Nd 6.2 per nm² at 2.86–2.88 Å", "structure": {"cell_A": [[8.004, 0.0, 0.0], [0.0, 8.039, 0.0], [0.0, 0.0, 44.8]], "symbols": "O O O Sc Sc Sc Sc O O O O Nd Nd O O O O Nd Nd O O O O Sc Sc Sc Sc O O O O Nd Nd O O O O Nd Nd O O O O Sc Sc Sc Sc O O O O Nd Nd O O O O Nd Nd O O O O Sc Sc Sc Sc O O O O Nd Nd O O O O Nd Nd O O O O Sc Sc Sc Sc O O O O Nd Nd O O O O Nd Nd O Th Se Th Se Th Se Th Se Th Se Th Se Th Se Th Se Th Se Th Se Th Se Th Se Th Se Th Se Th Se Th Se", "substrate_atoms": 100, "positions_from_the_learned_potential_A": [[4.15, 5.36, 7.02], [7.84, 5.36, 7.02], [2.0, 7.58, 7.07], [0.09, 3.42, 7.28], [7.98, 7.37, 7.18], [4.02, 7.37, 7.17], [3.91, 3.42, 7.27], [6.0, 7.41, 7.73], [4.24, 1.44, 7.41], [7.77, 1.44, 7.41], [2.0, 3.34, 7.67], [2.01, 5.43, 9.02], [2.0, 1.16, 8.97], [4.53, 3.63, 9.13], [7.47, 3.63, 9.13], [3.62, 7.11, 9.19], [0.38, 7.11, 9.19], [6.0, 1.42, 9.16], [6.01, 5.6, 9.21], [6.0, 7.64, 10.68], [3.54, 1.39, 10.8], [0.46, 1.38, 10.8], [2.0, 3.93, 10.84], [7.98, 7.44, 11.21], [7.96, 3.38, 11.17], [4.04, 3.38, 11.17], [4.02, 7.44, 11.21], [6.0, 2.81, 11.46], [4.4, 5.41, 11.55], [7.61, 5.41, 11.55], [2.0, 7.15, 11.78], [2.0, 1.28, 12.91], [2.0, 5.18, 13.03], [4.46, 7.9, 13.19], [7.55, 7.9, 13.19], [3.54, 3.05, 13.2], [0.46, 3.05, 13.2], [6.0, 5.77, 13.36], [6.0, 1.63, 13.48], [6.0, 3.8, 14.6], [3.54, 5.54, 14.79], [0.46, 5.54, 14.79], [2.0, 0.11, 14.93], [0.0, 3.54, 15.2], [0.0, 7.56, 15.2], [4.0, 7.56, 15.2], [4.0, 3.54, 15.2], [6.0, 6.98, 15.48], [4.46, 1.54, 15.62], [7.55, 1.54, 15.62], [2.0, 3.29, 15.8], [2.0, 5.46, 16.92], [2.0, 1.32, 17.04], [4.46, 4.04, 17.2], [7.55, 4.04, 17.2], [3.54, 7.23, 17.22], [0.46, 7.23, 17.22], [6.0, 1.91, 17.38], [6.0, 5.81, 17.5], [6.0, 7.98, 18.62], [3.54, 1.68, 18.8], [0.46, 1.68, 18.8], [2.0, 4.29, 18.94], [0.0, 7.72, 19.22], [0.0, 3.7, 19.22], [4.0, 3.7, 19.22], [4.0, 7.72, 19.22], [6.0, 3.11, 19.49], [4.46, 5.72, 19.63], [7.55, 5.72, 19.63], [2.0, 7.47, 19.82], [2.01, 1.6, 20.97], [2.01, 5.56, 21.1], [4.42, 0.09, 21.25], [7.59, 0.09, 21.25], [3.63, 3.4, 21.28], [0.37, 3.39, 21.28], [6.0, 5.94, 21.36], [6.01, 1.85, 21.46], [6.0, 4.07, 23.03], [3.58, 5.78, 23.01], [0.43, 5.78, 23.01], [2.0, 0.26, 22.97], [0.05, 3.77, 23.29], [0.0, 7.79, 23.26], [4.0, 7.8, 23.27], [3.96, 3.76, 23.29], [6.0, 7.3, 23.42], [4.37, 1.77, 23.65], [7.66, 1.77, 23.65], [2.0, 3.52, 23.8], [2.01, 5.69, 25.1], [1.99, 1.52, 25.05], [4.29, 4.1, 25.51], [7.72, 4.09, 25.5], [3.52, 7.55, 25.37], [0.49, 7.55, 25.37], [6.01, 2.15, 25.34], [6.01, 5.82, 25.24], [6.01, 8.01, 26.3], [6.02, 1.77, 36.96], [4.01, 3.78, 37.78], [4.02, 3.79, 34.58], [6.02, 1.78, 33.98], [6.12, 1.64, 31.1], [4.15, 3.7, 31.38], [3.82, 3.92, 28.08], [5.96, 2.08, 28.31], [2.01, 1.77, 36.96], [0.01, 3.78, 37.78], [0.02, 3.79, 34.58], [2.02, 1.78, 33.98], [1.93, 1.92, 30.89], [7.91, 3.88, 31.37], [0.21, 3.83, 28.1], [2.07, 1.66, 27.98], [6.02, 5.79, 36.96], [4.01, 7.8, 37.78], [4.02, 7.81, 34.58], [6.02, 5.8, 33.98], [5.94, 5.93, 31.06], [3.88, 7.9, 31.26], [4.23, 7.87, 27.77], [6.08, 5.69, 28.2], [2.01, 5.79, 36.96], [0.01, 7.8, 37.78], [0.02, 7.81, 34.58], [2.02, 5.8, 33.98], [2.12, 5.66, 30.92], [0.18, 7.72, 31.29], [7.81, 7.95, 27.75], [1.97, 6.11, 28.04]], "relaxed_positions_A": [[4.15, 5.36, 7.02], [7.84, 5.36, 7.02], [2.0, 7.58, 7.07], [0.09, 3.42, 7.28], [7.98, 7.37, 7.18], [4.02, 7.37, 7.17], [3.91, 3.42, 7.27], [6.0, 7.41, 7.73], [4.24, 1.44, 7.41], [7.77, 1.44, 7.41], [2.0, 3.34, 7.67], [2.01, 5.43, 9.02], [2.0, 1.16, 8.97], [4.53, 3.63, 9.13], [7.47, 3.63, 9.13], [3.62, 7.11, 9.19], [0.38, 7.11, 9.19], [6.0, 1.42, 9.16], [6.01, 5.6, 9.21], [6.0, 7.64, 10.68], [3.54, 1.39, 10.8], [0.46, 1.38, 10.8], [2.0, 3.93, 10.84], [7.98, 7.44, 11.21], [7.96, 3.38, 11.17], [4.04, 3.38, 11.17], [4.02, 7.44, 11.21], [6.0, 2.81, 11.46], [4.4, 5.41, 11.55], [7.61, 5.41, 11.55], [2.0, 7.15, 11.78], [2.0, 1.28, 12.91], [2.0, 5.18, 13.03], [4.46, 7.9, 13.19], [7.55, 7.9, 13.19], [3.54, 3.05, 13.2], [0.46, 3.05, 13.2], [6.0, 5.77, 13.36], [6.0, 1.63, 13.48], [6.0, 3.8, 14.6], [3.54, 5.54, 14.79], [0.46, 5.54, 14.79], [2.0, 0.11, 14.93], [0.0, 3.54, 15.2], [0.0, 7.56, 15.2], [4.0, 7.56, 15.2], [4.0, 3.54, 15.2], [6.0, 6.98, 15.48], [4.46, 1.54, 15.62], [7.55, 1.54, 15.62], [2.0, 3.29, 15.8], [2.0, 5.46, 16.92], [2.0, 1.32, 17.04], [4.46, 4.04, 17.2], [7.55, 4.04, 17.2], [3.54, 7.23, 17.22], [0.46, 7.23, 17.22], [6.0, 1.91, 17.38], [6.0, 5.81, 17.5], [6.0, 7.98, 18.62], [3.54, 1.68, 18.8], [0.46, 1.68, 18.8], [2.0, 4.29, 18.94], [0.0, 7.72, 19.22], [0.0, 3.7, 19.22], [4.0, 3.7, 19.22], [4.0, 7.72, 19.22], [6.0, 3.11, 19.49], [4.46, 5.72, 19.63], [7.55, 5.72, 19.63], [2.0, 7.47, 19.82], [2.0, 1.6, 20.91], [2.0, 5.52, 21.07], [4.45, 0.17, 21.19], [7.56, 0.17, 21.19], [3.57, 3.39, 21.23], [0.43, 3.39, 21.24], [6.0, 6.03, 21.37], [6.0, 1.91, 21.52], [6.0, 4.15, 22.88], [3.56, 5.82, 22.87], [0.44, 5.82, 22.87], [2.0, 0.34, 22.85], [0.05, 3.81, 23.25], [0.01, 7.85, 23.21], [3.99, 7.85, 23.21], [3.95, 3.81, 23.25], [6.0, 7.33, 23.34], [4.42, 1.82, 23.57], [7.58, 1.82, 23.57], [2.0, 3.56, 23.77], [2.0, 5.71, 24.98], [2.0, 1.52, 24.96], [4.31, 4.23, 25.39], [7.7, 4.23, 25.39], [3.49, 7.59, 25.25], [0.51, 7.59, 25.26], [6.0, 2.26, 25.28], [6.01, 5.89, 25.15], [6.0, 8.07, 26.17], [6.0, 1.89, 36.75], [3.99, 3.9, 37.56], [4.0, 3.91, 34.37], [6.0, 1.9, 33.76], [6.01, 1.9, 30.92], [4.0, 3.91, 31.17], [3.87, 3.93, 27.9], [6.01, 2.09, 28.13], [1.99, 1.89, 36.75], [-0.01, 3.9, 37.56], [-0.0, 3.91, 34.37], [2.0, 1.9, 33.76], [2.0, 1.93, 30.7], [8.0, 3.92, 31.17], [0.13, 3.95, 27.92], [1.98, 1.78, 27.82], [6.0, 5.91, 36.75], [3.99, 7.92, 37.56], [4.0, 7.93, 34.37], [6.0, 5.91, 33.76], [6.0, 5.94, 30.84], [3.97, 7.94, 31.12], [4.15, 7.97, 27.58], [5.99, 5.79, 28.01], [1.99, 5.91, 36.75], [-0.01, 7.92, 37.56], [-0.0, 7.93, 34.37], [2.0, 5.91, 33.76], [2.0, 5.89, 30.7], [0.03, 7.93, 31.13], [7.85, 7.95, 27.59], [2.01, 6.1, 27.82]], "largest_force_eV_per_A": 0.053}, "notes_on_the_results": {"warnings": ["The slab of NdScO₃ carries a field, by which its levels are put 0.30 eV lower at the interface than in its middle. The values are less sure for that.", "NdScO₃'s bare levels, and so the dipole, are those of its partly filled plane, and may be far from a real surface's. So may the line-up, where the crystals hardly bond."]}, "run_times": ["structure search with the learned potential PET-MAD and D3 (132 atoms): 442 s on 16 vCPUs (AMD EPYC).", "r²SCAN+rVV10 potentials and edges of a bulk crystal in our DFT code (20 atoms): 8 s on 16 vCPUs (AMD EPYC).", "HSE06 band edges of a bulk crystal in our DFT code (20 atoms): 75 s on 60 vCPUs (AMD EPYC).", "r²SCAN+rVV10 relaxation of a slab in our DFT code, 8 runs (32 to 132 atoms): 49 to 2,797 s each on 16 vCPUs (AMD EPYC, Intel Xeon).", "r²SCAN+rVV10 single point of a slab in our DFT code, 7 runs (32 to 132 atoms): 27 to 1,704 s each on 16 vCPUs (AMD EPYC, Intel Xeon)."]}